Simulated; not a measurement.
{"formula": "Cs3MoSe3", "space_group": "C2/m", "property": "Bader charges", "method": {"name": "r²SCAN+rVV10, with Bader's analysis of the density", "program": "our DFT code", "known_error": "In our tests on over 100 crystals, our DFT code's and VASP's mean charges of an element differed by 0.01 e in the median, and by about 0.3 e at most, in perchlorates, where our DFT code's match a calculation with all the electrons."}, "notes": ["A Bader charge is not an oxidation state: in a salt it's usually smaller, and in an alloy it also counts how the atoms share the space.", "Our own script averages the atoms' charges, and gives any maximum of the density on a bond between two like atoms of a non-metal or metalloid to those atoms."], "caution": "The crystal's structure or ground state is in some doubt; see the notes after the results.", "structure": {"cell": {"a": 9.761, "b": 14.016, "c": 8.814, "beta": 117.09}, "sites": [["Cs", "4e", 0.25, 0.25, 0], ["Cs", "4h", 0, 0.1646, 0.5], ["Cs", "4i", 0.2719, 0, 0.3205], ["Mo", "4i", 0.4015, 0, 0.8663], ["Se", "4i", 0.156, 0, 0.8772], ["Se", "8j", 0.0854, 0.3578, 0.2856]], "relaxed_in": "r²SCAN+rVV10", "starting_structure": "a guess, made by putting other elements into another crystal's structure, and relaxing or resizing it with learned potentials"}, "values": {"mean_charges_e": {"Cs": 0.78, "Mo": 0.92, "Se": -1.08}, "mean_basin_volumes_Å3": {"Cs": 39.5, "Mo": 18.5, "Se": 42.2}}, "ground_state": {"method": "r²SCAN+rVV10", "program": "our DFT code", "energy_above_hull_meV_per_atom": 18, "magnetic_order": "none"}, "notes_on_the_results": {"notes": ["The remaining notes are on the crystal's structure and ground state.", "At its size, the gap in r²SCAN+rVV10 is typically 20 to 40% too narrow, by our tests, and can be under half the real one."]}, "run_times": {"this_property": ["Our DFT code, r²SCAN+rVV10 single point with Bader charges (14 atoms, 84 k-points): 27 s on 16 vCPUs (Intel Xeon)."]}}